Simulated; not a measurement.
{"material": "amorphous Si₇₉Y₁₆La₅ oxynitride with 10% N", "family": "silicate, aluminate and oxynitride glasses", "design": {"Al": 0, "Mg": 0, "Sr": 0, "La": 5, "Y": 16, "Sc": 0, "Ta": 0, "Ti": 0, "nitrogen": 10}, "nominal_atomic_percent": {"Si": 28.17, "Y": 5.71, "La": 1.78, "O": 57.91, "N": 6.43}, "method": "One small cell of this glass, which a learned potential quenched from the melt. r²SCAN in the DFT code relaxed the atoms without spin, in a cell whose volume the potential had set, and HSE06 was run on the result. A gap lies between a cell's highest filled and lowest empty levels at Γ, so tail and defect states count. The formation energy is from the elements' crystals and O₂ and N₂ molecules, with no correction. The quench is many orders of magnitude faster than any real melt's, and the glass has no hydrogen or pores, so a deposited film may be denser or lighter. This composition may crystallise, unmix or lose nitrogen when it is really melted.", "check_against_measurements": "None of these values has been checked against measurements.", "atoms_in_the_cell": {"La": 1, "N": 5, "O": 46, "Si": 23, "Y": 4}, "shows_crystalline_order": false, "formation_energy_ev_per_atom": -2.818, "r2scan_gap_ev": 3.126, "hse06_gap_ev": 4.092, "relaxation": {"converged": true, "steps": 8, "energy_change_ev": -0.128, "largest_force_left_ev_per_angstrom": 0.05}, "structure_from_the_learned_potential": {"cubic_cell_side_angstrom": 10.358, "positions_angstrom": {"La": [[3.305, 9.475, 3.103]], "N": [[9.751, 6.116, 9.188], [3.368, 1.56, 2.504], [9.885, 4.971, 1.399], [9.824, 0.387, 8.392], [9.5, 2.4, 0.736]], "O": [[6.611, 4.262, 9.976], [7.478, 1.338, 2.311], [9.191, 5.533, 6.718], [4.823, 9.109, 1.054], [3.457, 7.906, 9.408], [4.317, 3.075, 0.446], [9.034, 5.288, 4.236], [6.085, 8.326, 9.271], [1.746, 3.309, 1.016], [5.45, 8.499, 4.094], [10.128, 8.452, 3.844], [1.751, 6.122, 0.051], [2.099, 8.702, 5.223], [5.585, 8.304, 6.714], [5.615, 2.629, 3.675], [4.267, 10.121, 8.771], [1.415, 9.545, 2.112], [9.2, 9.988, 1.683], [0.089, 10.229, 5.773], [3.564, 6.972, 2.61], [0.272, 3.072, 3.219], [3.485, 2.262, 5.159], [2.576, 6.281, 7.78], [4.216, 5.376, 9.561], [1.864, 5.116, 5.539], [10.251, 7.622, 1.235], [7.871, 2.201, 4.873], [2.015, 0.088, 7.682], [7.977, 2.356, 7.738], [7.686, 3.888, 2.7], [7.162, 10.198, 7.686], [7.134, 4.295, 6.038], [7.149, 6.837, 5.444], [4.051, 6.77, 5.829], [5.458, 5.984, 3.974], [0.681, 2.242, 6.666], [3.525, 4.199, 3.373], [0.107, 7.739, 6.638], [3.528, 2.173, 7.89], [5.706, 2.167, 6.521], [7.716, 0.831, 10.053], [8.08, 7.698, 7.769], [7.844, 6.565, 2.2], [2.634, 1.165, 10.202], [4.157, 4.337, 6.683], [5.177, 5.317, 1.582]], "Si": [[3.125, 5.522, 6.387], [0.232, 3.323, 1.632], [8.616, 5.232, 2.589], [3.055, 0.886, 8.697], [3.001, 2.264, 1.019], [7.178, 2.501, 3.363], [6.786, 8.634, 7.802], [0.125, 6.291, 0.352], [4.204, 2.732, 6.551], [9.475, 6.867, 7.693], [8.579, 1.038, 1.1], [0.461, 0.716, 7.144], [7.198, 2.695, 6.304], [5.563, 7.265, 5.18], [0.459, 8.72, 5.324], [4.234, 5.566, 2.95], [8.256, 0.782, 8.486], [4.695, 8.932, 9.837], [2.952, 6.325, 9.389], [8.05, 5.532, 5.55], [10.315, 8.916, 2.222], [3.988, 2.627, 3.618], [5.131, 4.436, 0.183]], "Y": [[8.643, 3.982, 9.63], [6.002, 7.523, 2.175], [3.256, 8.537, 7.056], [0.373, 3.708, 5.194]]}}, "structure_relaxed_by_dft": {"cubic_cell_side_angstrom": 10.358, "positions_angstrom": {"La": [[3.275, 9.485, 3.041]], "N": [[9.778, 6.115, 9.199], [3.361, 1.59, 2.482], [9.886, 4.937, 1.382], [9.807, 0.405, 8.432], [9.513, 2.348, 0.762]], "O": [[6.63, 4.247, 9.953], [7.459, 1.307, 2.313], [9.19, 5.535, 6.723], [4.839, 9.158, 1.048], [3.458, 7.92, 9.44], [4.323, 3.093, 0.429], [9.016, 5.241, 4.243], [6.081, 8.334, 9.279], [1.736, 3.309, 0.989], [5.453, 8.517, 4.12], [10.11, 8.449, 3.869], [1.775, 6.116, 0.073], [2.096, 8.718, 5.237], [5.59, 8.281, 6.719], [5.604, 2.657, 3.669], [4.265, 10.117, 8.749], [1.342, 9.617, 2.138], [9.114, 9.906, 1.667], [0.088, 10.242, 5.794], [3.622, 7.002, 2.538], [0.308, 3.05, 3.23], [3.457, 2.308, 5.132], [2.614, 6.311, 7.795], [4.245, 5.391, 9.569], [1.866, 5.144, 5.564], [10.285, 7.606, 1.263], [7.854, 2.19, 4.864], [1.998, 0.089, 7.685], [7.958, 2.319, 7.707], [7.685, 3.862, 2.661], [7.157, 10.174, 7.687], [7.134, 4.284, 6.06], [7.154, 6.831, 5.459], [4.041, 6.771, 5.798], [5.482, 6.004, 3.957], [0.642, 2.262, 6.711], [3.532, 4.238, 3.332], [0.113, 7.746, 6.661], [3.514, 2.167, 7.867], [5.681, 2.153, 6.48], [7.68, 0.833, 10.051], [8.092, 7.697, 7.784], [7.862, 6.547, 2.226], [2.637, 1.176, 10.186], [4.165, 4.343, 6.7], [5.246, 5.317, 1.574]], "Si": [[3.132, 5.535, 6.393], [0.237, 3.289, 1.648], [8.613, 5.199, 2.584], [3.043, 0.879, 8.683], [3.005, 2.286, 0.999], [7.173, 2.489, 3.355], [6.787, 8.613, 7.812], [0.14, 6.278, 0.368], [4.186, 2.738, 6.524], [9.489, 6.858, 7.705], [8.556, 1.004, 1.1], [0.423, 0.73, 7.169], [7.183, 2.678, 6.289], [5.572, 7.267, 5.174], [0.45, 8.738, 5.339], [4.279, 5.596, 2.909], [8.235, 0.759, 8.494], [4.698, 8.951, 9.846], [2.977, 6.337, 9.42], [8.048, 5.519, 5.556], [10.283, 8.908, 2.241], [3.977, 2.662, 3.586], [5.164, 4.443, 0.182]], "Y": [[8.668, 3.908, 9.629], [6.062, 7.589, 2.2], [3.24, 8.524, 7.069], [0.371, 3.709, 5.201]]}}, "run_times": ["a learned potential's quench at 7 K/ps in LAMMPS, 4 melts to a run, 4 runs (401 atoms): 2,496 to 4,057 s each on 4 vCPUs (AMD EPYC).", "a learned potential's quench of 6 small cells in LAMMPS (79 atoms): 241 s on 4 vCPUs (AMD EPYC).", "r²SCAN relaxation, 6 runs (79 to 81 atoms): 33 to 131 s each on 16 vCPUs (Intel Xeon).", "r²SCAN single point, 6 runs (79 to 81 atoms): 10 to 20 s each on 16 vCPUs (Intel Xeon).", "HSE06 single point, 6 runs (79 to 81 atoms): 23 to 44 s each on 16 vCPUs (Intel Xeon)."]}